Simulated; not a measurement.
{"formula": "NaCmSe2", "space_group": "R-3m", "property": "altermagnetism and spin splitting", "method": {"name": "r²SCAN+rVV10", "program": "dft", "known_error": "Its classing of a given order agreed with a second analysis for all 137 antiferromagnets in our tests, so it is as sure as the calculated order and structure."}, "notes": ["These values belong to the calculated collinear order, which may well not be the real one, and another order would have others.", "The values leave out spin–orbit coupling.", "The remaining notes are on the crystal's structure and ground state.", "Nearly all the compounds of Cm from which the hull is built are copies of like elements' compounds, so a missing competing phase is likelier than usual.", "The gap in r²SCAN+rVV10 is typically 20 to 30% too narrow, by our tests.", "With spin–orbit coupling a gap in r²SCAN+rVV10 is usually too narrow, so it needn't be nearer the real one than the gap without.", "r²SCAN+rVV10 can choose the wrong magnetic order, or give one to a crystal that really has none."], "structure": {"cell": {"a": 4.195, "c": 20.612}, "sites": [["Na", "3a", 0, 0, 0], ["Cm", "3b", 0, 0, 0.5], ["Se", "6c", 0, 0, 0.2458]], "relaxed_in": "r²SCAN+rVV10", "starting_structure": "a guess, made by putting other elements into another crystal's structure, with its cell estimated from like compounds, by learned potentials and a fit to DFT's volumes"}, "values": {"is_altermagnet": false, "largest_spin_moment_within_a_sphere_μB": 6.75}, "ground_state": {"method": "r²SCAN+rVV10", "program": "dft", "energy_above_hull_meV_per_atom": 0, "magnetic_order": "antiferromagnetic"}, "notes_on_the_results": {"notes": ["In the calculated order, spins are opposed in 2/3 of the Cm–Cm pairs at 4.20 Å. The real crystal's pattern can be another.", "It isn't an altermagnet, since a translation takes one spin's atoms to the other's, which makes the two spins' bands the same at every k-point. None of the orders that were searched is one."]}}